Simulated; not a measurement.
{"material": "I-43d Bi₄Ge₃O₁₂(100) on P2₁/c TaON(100)", "family": "junctions of semiconductors and insulators", "design": {"substrate": "TaON", "film": "Bi4Ge3O12", "fit": 1}, "method": "One abrupt interface between two stoichiometric slabs in vacuum, at 0 K, with the film strained to the substrate. Indices are on the axes of each space group's standard setting. Each crystal was relaxed beforehand in r²SCAN+rVV10 in VASP. The learned potential PET-MAD ranked its faces and endings, and with D3 chose the arrangement, and but for magnetic metals and some other magnets set the film's thinning and inner displacements and each slab's far face, which DFT holds as they are. r²SCAN+rVV10 in our DFT code (PAW, 480 eV, dipole correction) relaxed up to 6 Å on each side of the interface, and the same atoms of each slab alone, for up to three pairs of endings. The values are those of the pair with the highest work of separation less the cost of its two cuts, which is the potential's less what the bare slabs gain in DFT. Band edges are those of the unstrained bulk crystals in HSE06, plus any spin–orbit shift, lined up by the atoms' potentials in each slab's middle, and followed to the interface along any field there. The spin–orbit shifts of Bi₄Ge₃O₁₂ are HSE06's own, on that build. They're how far the whole zone's edges move, against the mean potential, when the coupling is turned on. The spin–orbit shifts of TaON are from r²SCAN in VASP.", "check_against_measurements": {"summary": "The valence offsets were compared with published measurements on 103 pairs, whatever face was measured, and the conduction offsets on 40, many of them derived from measured gaps. They were 0.91 and 0.93 eV off (root mean square). Half of the valence offsets were within 0.38 eV, but 19 missed by over 1 eV, and the worst by 3.9 eV. Sorted afterwards, those with a face that is said to be made neutral by a partly filled plane, or with a warning of a field, did no better than predicting no change, and those with a gap of over 6 eV were about 1.2 eV off. The work and the dipole are unchecked. About a fifth of the library was added after this comparison: most of its magnets, ordered alloys and semimetals, every crystal of over 24 atoms, and those with Pr, Nd or a noble gas.", "properties": {"valence offset": {"bar": "missed, with a mean error in a change of 0.92 eV, against a bar of 0.35 and 1.76 for predicting no change", "least_change_taken_as_resolved": "0.95 eV"}, "conduction offset": {"bar": "missed, with a mean error in a change of 0.70 eV, against a bar of 0.35 and 1.42 for predicting no change", "least_change_taken_as_resolved": "0.95 eV"}}}, "warnings": ["Only those faces of Bi₄Ge₃O₁₂ that have small cells were tried, so it may have one of lower energy.", "Nothing tests how far the two crystals would react in time, or whether this interface could be grown. Other faces, endings or oxygen contents can give very different values."], "caution": "Some of these results are doubtful; see the notes after them.", "substrate": {"formula": "TaON", "space_group": "P2_1/c", "lattice_lengths_A": [4.957, 5.031, 5.174], "face": "(100)", "cells_in_the_ending": 1, "outer_planes_before_relaxing": "O₂, Ta₂ at 1.1 Å, N₂ at 1.9 Å, N₂ at 2.4 Å", "on_the_relaxed_bare_face": "each element's outermost atom lies at a depth of 0.0 Å for O, 1.1 Å for Ta and 1.7 Å for N", "hse06_gap_eV": 3.08, "r2scan_rvv10_gap_without_spin_orbit_coupling_eV": 2.31, "spin_orbit_coupling_included": true, "bare_ionisation_energy_eV": 7.83, "bare_electron_affinity_eV": 4.75}, "film": {"formula": "Bi4Ge3O12", "space_group": "I-43d", "lattice_lengths_A": [10.468, 10.468, 10.468], "face": "(100)", "cells_in_the_ending": 1, "outer_planes_before_relaxing": "O, Ge at 1.3 Å, O₂ at 1.7 Å, Bi₂O₂ at 2.1 Å (the cut goes through a plane of GeO₄, and leaves it partly filled, with O)", "on_the_relaxed_bare_face": "each element's outermost atom lies at a depth of 0.0 Å for O, 0.8 Å for Bi and 0.9 Å for Ge", "note": "The lattice lengths are the unstrained crystal's, and the bare levels the strained film's.", "hse06_gap_eV": 4.44, "r2scan_rvv10_gap_without_spin_orbit_coupling_eV": 4.15, "spin_orbit_coupling_included": true, "bare_ionisation_energy_eV": 7.49, "bare_electron_affinity_eV": 3.05}, "fit": "1 cell of Bi₄Ge₃O₁₂(100) on 4 of TaON(100), with [001] along [010], in 104.1 Å² and 325 atoms; the film is strained by −1.1% and −3.9% in the plane and +1.8% along its normal", "values": {"valence_offset_eV": -0.56, "conduction_offset_eV": 0.8, "work_of_separation_J_per_m2": 1.54, "shortest_distance_across_A": 1.92, "interface_dipole_eV": -0.9, "alignment": "straddling (type I), with the lower conduction edge in TaON and the higher valence edge in TaON"}, "standard_errors": {}, "definitions": {"valence_offset_eV": "The film's valence edge less the substrate's.", "conduction_offset_eV": "The film's conduction edge less the substrate's.", "work_of_separation_J_per_m2": "The energy to part the interface into two relaxed slabs, with the film still strained.", "shortest_distance_across_A": "The shortest distance between an atom of the substrate and one of the film.", "interface_dipole_eV": "How far joining raises the film's levels against the substrate's, from where a common vacuum level puts them."}, "search": ["the learned potential PET-MAD, with D3's dispersion, relaxed 32 placings, and has a work of separation of 1.36 J/m² for this one", "TaON ends, before relaxing and in one cell of its face, in O₂, Ta₂ at 1.1 Å, N₂ at 1.9 Å, N₂ at 2.4 Å", "Bi₄Ge₃O₁₂ ends, before relaxing and in one cell of its face, in O, Ge at 1.3 Å, O₂ at 1.7 Å, Bi₂O₂ at 2.1 Å (the cut goes through a plane of GeO₄, and leaves it partly filled, with O)"], "other_endings": [], "bonding": "shortest distance across 1.92 Å (Ge–O, the film's atom first); contacts within 1.17 times their covalent radii and 0.7 Å of both atoms' shortest: Ge–O 1.9 per nm² at 1.92–1.96 Å, O–Ta 5.8 per nm² at 1.97–2.13 Å, Bi–O 3.8 per nm² at 2.19–2.35 Å", "structure": {"cell_A": [[10.063, 0.0, 0.0], [0.0, 10.348, 0.0], [0.0, 0.0, 53.76]], "symbols": "O O Ta Ta N N N N Ta Ta O O O O Ta Ta N N N N Ta Ta O O O O Ta Ta N N N N Ta Ta O O O O Ta Ta N N N N Ta Ta O O O O Ta Ta N N N N Ta Ta O O O O Ta Ta N N N N Ta Ta O O O O Ta Ta N N N N Ta Ta O O O O Ta Ta N N N N Ta Ta O O O O Ta Ta N N N N Ta Ta O O O O Ta Ta N N N N Ta Ta O O O O Ta Ta N N N N Ta Ta O O O O Ta Ta N N N N Ta Ta O O O O Ta Ta N N N N Ta Ta O O O O Ta Ta N N N N Ta Ta O O O O Ta Ta N N N N Ta Ta O O O O Ta Ta N N N N Ta Ta O O O Ge O O O O Bi Bi Ge O O O Bi Bi O O O O Ge Ge O O O O Bi Bi Ge O O O O Bi Bi O O O O Ge Ge O O O O Bi Bi Ge O O O O Bi Bi O O O O Ge Ge O O O O Bi Bi Ge O O O O Bi Bi O O O O Ge Ge O O O O Bi Bi Ge O O O O Bi Bi O O O O Ge Ge O O O O Bi Bi Ge O O O O Bi Bi O O O O Ge Ge O O O O Bi Bi Ge O O O Bi Bi O O O O Ge O", "substrate_atoms": 192, "positions_from_the_learned_potential_A": [[1.17, 0.21, 7.07], [1.35, 2.8, 7.07], [0.36, 3.99, 8.21], [2.16, 1.4, 8.21], [3.77, 0.17, 8.8], [3.78, 2.76, 8.8], [1.29, 0.06, 9.55], [1.22, 2.64, 9.56], [4.75, 1.4, 10.17], [2.79, 3.99, 10.17], [4.15, 4.88, 11.29], [3.4, 2.29, 11.3], [0.86, 1.37, 11.95], [1.66, 3.96, 11.95], [0.22, 4.83, 13.05], [2.29, 2.24, 13.05], [3.74, 1.0, 13.78], [3.81, 3.58, 13.78], [1.29, 0.89, 14.34], [1.23, 3.47, 14.34], [4.81, 2.23, 15.07], [2.74, 4.81, 15.07], [4.17, 0.5, 16.2], [3.38, 3.08, 16.2], [0.86, 2.21, 16.82], [1.65, 4.8, 16.82], [0.22, 0.48, 17.94], [2.29, 3.06, 17.94], [3.74, 1.82, 18.67], [3.81, 4.41, 18.67], [1.29, 1.71, 19.23], [1.23, 4.3, 19.23], [4.81, 3.05, 19.96], [2.74, 0.46, 19.96], [4.15, 1.34, 21.1], [3.39, 3.93, 21.09], [0.88, 3.02, 21.68], [1.67, 0.4, 21.73], [0.25, 1.26, 22.8], [2.29, 3.9, 22.81], [3.75, 2.67, 23.56], [3.83, 0.04, 23.61], [1.27, 2.54, 24.06], [1.22, 5.1, 24.11], [4.79, 3.85, 24.87], [2.74, 1.34, 24.8], [4.36, 2.2, 25.93], [3.47, 4.74, 26.03], [1.17, 5.38, 7.07], [1.35, 7.97, 7.07], [0.36, 9.16, 8.21], [2.16, 6.58, 8.21], [3.77, 5.35, 8.8], [3.78, 7.93, 8.8], [1.29, 5.23, 9.55], [1.22, 7.82, 9.56], [4.75, 6.57, 10.17], [2.79, 9.16, 10.17], [4.15, 10.05, 11.29], [3.4, 7.46, 11.3], [0.86, 6.55, 11.95], [1.66, 9.13, 11.95], [0.22, 10.0, 13.05], [2.29, 7.42, 13.05], [3.74, 6.17, 13.78], [3.81, 8.76, 13.78], [1.29, 6.06, 14.34], [1.23, 8.65, 14.34], [4.81, 7.4, 15.07], [2.74, 9.99, 15.07], [4.17, 5.67, 16.2], [3.38, 8.26, 16.2], [0.86, 7.38, 16.82], [1.65, 9.97, 16.82], [0.22, 5.65, 17.94], [2.29, 8.24, 17.94], [3.74, 6.99, 18.67], [3.81, 9.58, 18.67], [1.29, 6.88, 19.23], [1.23, 9.47, 19.23], [4.81, 8.22, 19.96], [2.74, 5.64, 19.96], [4.14, 6.53, 21.1], [3.39, 9.09, 21.1], [0.89, 8.19, 21.72], [1.65, 5.6, 21.69], [0.27, 6.49, 22.8], [2.29, 9.05, 22.91], [3.74, 7.81, 23.65], [3.79, 5.23, 23.61], [1.27, 7.66, 24.17], [1.25, 10.29, 24.23], [4.78, 9.07, 24.96], [2.72, 6.44, 24.95], [3.81, 7.6, 26.14], [3.52, 10.26, 26.18], [6.2, 0.21, 7.07], [6.38, 2.8, 7.07], [5.39, 3.99, 8.21], [7.19, 1.4, 8.21], [8.8, 0.17, 8.8], [8.81, 2.76, 8.8], [6.33, 0.06, 9.55], [6.25, 2.64, 9.56], [9.79, 1.4, 10.17], [7.82, 3.99, 10.17], [9.18, 4.88, 11.29], [8.43, 2.29, 11.3], [5.89, 1.37, 11.95], [6.69, 3.96, 11.95], [5.26, 4.83, 13.05], [7.32, 2.24, 13.05], [8.77, 1.0, 13.78], [8.84, 3.58, 13.78], [6.32, 0.89, 14.34], [6.26, 3.47, 14.34], [9.84, 2.23, 15.07], [7.77, 4.81, 15.07], [9.2, 0.5, 16.2], [8.41, 3.08, 16.2], [5.9, 2.21, 16.82], [6.68, 4.8, 16.82], [5.26, 0.48, 17.94], [7.32, 3.06, 17.94], [8.77, 1.82, 18.67], [8.84, 4.41, 18.67], [6.32, 1.71, 19.23], [6.26, 4.3, 19.23], [9.84, 3.05, 19.96], [7.77, 0.46, 19.96], [9.23, 1.31, 21.05], [8.39, 3.91, 21.05], [5.88, 3.0, 21.69], [6.67, 0.43, 21.71], [5.27, 1.28, 22.85], [7.27, 3.89, 22.78], [8.77, 2.64, 23.41], [8.87, 0.03, 23.5], [6.34, 2.55, 24.1], [6.26, 5.1, 24.19], [9.78, 3.88, 24.64], [7.85, 1.28, 24.75], [9.21, 2.38, 25.86], [8.64, 4.88, 25.88], [6.2, 5.38, 7.07], [6.38, 7.97, 7.07], [5.39, 9.16, 8.21], [7.19, 6.58, 8.21], [8.8, 5.35, 8.8], [8.81, 7.93, 8.8], [6.33, 5.23, 9.55], [6.25, 7.82, 9.56], [9.79, 6.57, 10.17], [7.82, 9.16, 10.17], [9.18, 10.05, 11.29], [8.43, 7.46, 11.3], [5.89, 6.55, 11.95], [6.69, 9.13, 11.95], [5.26, 10.0, 13.05], [7.32, 7.42, 13.05], [8.77, 6.17, 13.78], [8.84, 8.76, 13.78], [6.32, 6.06, 14.34], [6.26, 8.65, 14.34], [9.84, 7.4, 15.07], [7.77, 9.99, 15.07], [9.2, 5.67, 16.2], [8.41, 8.26, 16.2], [5.9, 7.38, 16.82], [6.68, 9.97, 16.82], [5.26, 5.65, 17.94], [7.32, 8.24, 17.94], [8.77, 6.99, 18.67], [8.84, 9.58, 18.67], [6.32, 6.88, 19.23], [6.26, 9.47, 19.23], [9.84, 8.22, 19.96], [7.77, 5.64, 19.96], [9.2, 6.52, 21.07], [8.4, 9.08, 21.07], [5.9, 8.18, 21.73], [6.65, 5.61, 21.73], [5.23, 6.48, 22.88], [7.3, 9.05, 22.83], [8.77, 7.81, 23.52], [8.83, 5.23, 23.42], [6.3, 7.69, 24.18], [6.29, 10.3, 24.14], [9.74, 9.0, 24.98], [7.84, 6.46, 24.75], [8.82, 7.46, 26.0], [8.54, 10.15, 25.94], [1.29, 9.82, 46.69], [0.98, 10.17, 45.13], [9.79, 7.51, 44.28], [7.06, 5.83, 44.57], [7.43, 1.99, 43.55], [9.85, 0.89, 44.46], [7.6, 10.34, 44.08], [9.3, 3.12, 44.11], [8.41, 6.58, 43.75], [1.79, 9.49, 43.72], [1.38, 3.26, 43.83], [5.58, 10.22, 43.44], [1.63, 7.44, 43.11], [5.42, 5.98, 42.96], [3.53, 5.02, 43.39], [4.01, 7.78, 43.15], [7.5, 7.72, 42.75], [9.13, 5.17, 42.88], [4.77, 9.16, 42.37], [2.38, 3.95, 42.61], [8.25, 10.21, 42.05], [9.56, 2.61, 41.96], [3.89, 0.03, 41.46], [3.09, 2.6, 41.7], [5.24, 2.08, 41.55], [1.81, 0.58, 41.54], [8.64, 1.34, 41.16], [5.59, 8.35, 41.02], [1.57, 4.88, 41.31], [1.7, 8.64, 41.16], [5.42, 4.29, 41.14], [9.48, 4.75, 40.77], [7.77, 8.24, 40.68], [9.85, 6.91, 40.69], [7.35, 6.09, 40.52], [7.28, 1.93, 40.23], [9.87, 0.65, 40.11], [6.09, 5.16, 39.77], [1.02, 7.76, 39.78], [4.76, 2.1, 39.4], [2.32, 0.45, 39.39], [2.31, 6.86, 39.02], [4.77, 6.04, 39.03], [2.72, 4.71, 38.9], [4.36, 8.2, 38.9], [3.54, 1.28, 38.45], [6.85, 4.3, 38.47], [0.24, 8.6, 38.46], [6.49, 8.24, 38.46], [0.59, 4.67, 38.46], [6.86, 2.14, 38.0], [0.22, 0.42, 38.0], [8.14, 0.02, 37.86], [9.0, 2.53, 37.87], [2.74, 2.53, 37.52], [4.34, 0.03, 37.52], [9.84, 3.88, 37.12], [7.31, 9.03, 37.12], [2.89, 5.14, 36.74], [4.2, 7.77, 36.74], [8.96, 5.16, 36.33], [8.19, 7.74, 36.33], [0.23, 7.3, 36.23], [6.86, 5.6, 36.23], [3.54, 6.45, 35.79], [0.62, 3.19, 35.76], [6.46, 9.71, 35.75], [6.72, 3.46, 35.81], [0.37, 9.44, 35.81], [4.34, 9.87, 35.36], [2.74, 3.03, 35.36], [4.81, 1.64, 35.26], [2.27, 0.92, 35.26], [2.26, 7.12, 34.82], [4.83, 5.78, 34.82], [1.04, 10.33, 34.46], [6.04, 2.58, 34.45], [9.8, 7.28, 34.07], [7.36, 5.63, 34.06], [7.34, 1.69, 33.7], [9.81, 0.87, 33.7], [7.76, 9.88, 33.58], [9.39, 3.03, 33.58], [8.58, 6.45, 33.12], [1.82, 9.48, 33.14], [5.27, 3.43, 33.13], [1.46, 3.06, 33.13], [5.62, 9.84, 33.13], [1.83, 7.31, 32.68], [5.26, 5.6, 32.68], [3.11, 5.2, 32.54], [3.97, 7.71, 32.54], [7.68, 7.66, 32.26], [9.5, 5.32, 32.19], [4.87, 9.02, 31.78], [2.25, 3.89, 31.81], [7.73, 0.01, 31.43], [9.31, 2.62, 31.43], [3.82, 10.06, 30.86], [3.1, 2.53, 31.13], [5.21, 2.24, 30.29], [1.94, 0.67, 30.98], [8.53, 1.29, 30.55], [5.7, 8.28, 30.42], [1.47, 4.68, 30.44], [1.99, 7.9, 28.91], [5.44, 4.34, 30.29], [9.45, 4.65, 30.01], [7.8, 8.16, 30.0], [9.73, 6.53, 28.73], [7.06, 6.25, 29.11], [7.44, 2.22, 29.51], [9.94, 0.49, 29.86], [5.65, 5.29, 28.77], [0.76, 7.45, 27.72], [3.93, 2.86, 28.54], [2.34, 0.63, 28.73], [1.53, 6.26, 26.65], [4.07, 6.06, 28.58], [2.42, 4.46, 27.99], [3.93, 8.25, 28.31], [3.65, 1.36, 27.53], [5.94, 4.38, 27.27], [0.68, 8.91, 26.73], [5.92, 9.05, 26.57], [7.92, 3.4, 27.5], [0.38, 1.03, 27.76], [7.69, 9.88, 28.65], [0.27, 3.19, 28.44], [2.1, 1.98, 26.62], [5.09, 0.59, 28.36], [6.56, 0.06, 27.49], [6.91, 1.57, 26.62]], "relaxed_positions_A": [[1.17, 0.21, 7.07], [1.35, 2.8, 7.07], [0.36, 3.99, 8.21], [2.16, 1.4, 8.21], [3.77, 0.17, 8.8], [3.78, 2.76, 8.8], [1.29, 0.06, 9.55], [1.22, 2.64, 9.56], [4.75, 1.4, 10.17], [2.79, 3.99, 10.17], [4.15, 4.88, 11.29], [3.4, 2.29, 11.3], [0.86, 1.37, 11.95], [1.66, 3.96, 11.95], [0.22, 4.83, 13.05], [2.29, 2.24, 13.05], [3.74, 1.0, 13.78], [3.81, 3.58, 13.78], [1.29, 0.89, 14.34], [1.23, 3.47, 14.34], [4.81, 2.23, 15.07], [2.74, 4.81, 15.07], [4.17, 0.5, 16.2], [3.38, 3.08, 16.2], [0.86, 2.21, 16.82], [1.65, 4.8, 16.82], [0.22, 0.48, 17.94], [2.29, 3.06, 17.94], [3.74, 1.82, 18.67], [3.81, 4.41, 18.67], [1.29, 1.71, 19.23], [1.23, 4.3, 19.23], [4.81, 3.05, 19.96], [2.74, 0.46, 19.96], [4.15, 1.33, 21.1], [3.4, 3.92, 21.09], [0.89, 3.04, 21.68], [1.67, 0.43, 21.73], [0.25, 1.28, 22.8], [2.32, 3.9, 22.83], [3.76, 2.68, 23.56], [3.82, 0.05, 23.6], [1.26, 2.56, 24.08], [1.22, 5.13, 24.1], [4.85, 3.93, 24.98], [2.75, 1.38, 24.79], [4.34, 2.13, 25.9], [3.26, 4.65, 25.94], [1.17, 5.38, 7.07], [1.35, 7.97, 7.07], [0.36, 9.16, 8.21], [2.16, 6.58, 8.21], [3.77, 5.35, 8.8], [3.78, 7.93, 8.8], [1.29, 5.23, 9.55], [1.22, 7.82, 9.56], [4.75, 6.57, 10.17], [2.79, 9.16, 10.17], [4.15, 10.05, 11.29], [3.4, 7.46, 11.3], [0.86, 6.55, 11.95], [1.66, 9.13, 11.95], [0.22, 10.0, 13.05], [2.29, 7.42, 13.05], [3.74, 6.17, 13.78], [3.81, 8.76, 13.78], [1.29, 6.06, 14.34], [1.23, 8.65, 14.34], [4.81, 7.4, 15.07], [2.74, 9.99, 15.07], [4.17, 5.67, 16.2], [3.38, 8.26, 16.2], [0.86, 7.38, 16.82], [1.65, 9.97, 16.82], [0.22, 5.65, 17.94], [2.29, 8.24, 17.94], [3.74, 6.99, 18.67], [3.81, 9.58, 18.67], [1.29, 6.88, 19.23], [1.23, 9.47, 19.23], [4.81, 8.22, 19.96], [2.74, 5.64, 19.96], [4.15, 6.51, 21.1], [3.39, 9.09, 21.11], [0.89, 8.21, 21.72], [1.68, 5.62, 21.7], [0.27, 6.5, 22.79], [2.3, 9.06, 22.89], [3.73, 7.82, 23.64], [3.82, 5.25, 23.65], [1.26, 7.7, 24.17], [1.24, 10.31, 24.21], [4.79, 9.09, 24.95], [2.7, 6.46, 24.96], [3.91, 7.51, 26.12], [3.52, 10.21, 26.18], [6.2, 0.21, 7.07], [6.38, 2.8, 7.07], [5.39, 3.99, 8.21], [7.19, 1.4, 8.21], [8.8, 0.17, 8.8], [8.81, 2.76, 8.8], [6.33, 0.06, 9.55], [6.25, 2.64, 9.56], [9.79, 1.4, 10.17], [7.82, 3.99, 10.17], [9.18, 4.88, 11.29], [8.43, 2.29, 11.3], [5.89, 1.37, 11.95], [6.69, 3.96, 11.95], [5.26, 4.83, 13.05], [7.32, 2.24, 13.05], [8.77, 1.0, 13.78], [8.84, 3.58, 13.78], [6.32, 0.89, 14.34], [6.26, 3.47, 14.34], [9.84, 2.23, 15.07], [7.77, 4.81, 15.07], [9.2, 0.5, 16.2], [8.41, 3.08, 16.2], [5.9, 2.21, 16.82], [6.68, 4.8, 16.82], [5.26, 0.48, 17.94], [7.32, 3.06, 17.94], [8.77, 1.82, 18.67], [8.84, 4.41, 18.67], [6.32, 1.71, 19.23], [6.26, 4.3, 19.23], [9.84, 3.05, 19.96], [7.77, 0.46, 19.96], [9.22, 1.3, 21.06], [8.39, 3.9, 21.06], [5.88, 3.03, 21.69], [6.67, 0.45, 21.71], [5.25, 1.32, 22.86], [7.26, 3.91, 22.78], [8.76, 2.63, 23.42], [8.87, 0.02, 23.48], [6.33, 2.59, 24.12], [6.29, 5.15, 24.15], [9.77, 3.92, 24.61], [7.82, 1.29, 24.74], [9.16, 2.42, 25.88], [8.69, 4.92, 25.89], [6.2, 5.38, 7.07], [6.38, 7.97, 7.07], [5.39, 9.16, 8.21], [7.19, 6.58, 8.21], [8.8, 5.35, 8.8], [8.81, 7.93, 8.8], [6.33, 5.23, 9.55], [6.25, 7.82, 9.56], [9.79, 6.57, 10.17], [7.82, 9.16, 10.17], [9.18, 10.05, 11.29], [8.43, 7.46, 11.3], [5.89, 6.55, 11.95], [6.69, 9.13, 11.95], [5.26, 10.0, 13.05], [7.32, 7.42, 13.05], [8.77, 6.17, 13.78], [8.84, 8.76, 13.78], [6.32, 6.06, 14.34], [6.26, 8.65, 14.34], [9.84, 7.4, 15.07], [7.77, 9.99, 15.07], [9.2, 5.67, 16.2], [8.41, 8.26, 16.2], [5.9, 7.38, 16.82], [6.68, 9.97, 16.82], [5.26, 5.65, 17.94], [7.32, 8.24, 17.94], [8.77, 6.99, 18.67], [8.84, 9.58, 18.67], [6.32, 6.88, 19.23], [6.26, 9.47, 19.23], [9.84, 8.22, 19.96], [7.77, 5.64, 19.96], [9.21, 6.5, 21.06], [8.4, 9.07, 21.08], [5.88, 8.21, 21.72], [6.64, 5.62, 21.7], [5.23, 6.5, 22.88], [7.29, 9.07, 22.83], [8.77, 7.81, 23.5], [8.82, 5.24, 23.4], [6.31, 7.73, 24.18], [6.28, 10.33, 24.14], [9.75, 9.02, 24.91], [7.86, 6.51, 24.76], [8.83, 7.52, 26.0], [8.6, 10.18, 25.94], [1.3, 9.75, 46.65], [0.98, 10.1, 45.09], [9.79, 7.44, 44.24], [7.06, 5.76, 44.53], [7.43, 1.92, 43.5], [9.85, 0.82, 44.42], [7.61, 10.27, 44.04], [9.3, 3.05, 44.07], [8.42, 6.51, 43.7], [1.8, 9.42, 43.68], [1.38, 3.19, 43.78], [5.59, 10.15, 43.39], [1.64, 7.37, 43.07], [5.42, 5.91, 42.92], [3.53, 4.95, 43.35], [4.01, 7.71, 43.1], [7.5, 7.65, 42.71], [9.13, 5.1, 42.83], [4.77, 9.09, 42.32], [2.38, 3.88, 42.57], [8.25, 10.14, 42.0], [9.56, 2.54, 41.92], [3.9, -0.04, 41.42], [3.09, 2.53, 41.65], [5.25, 2.01, 41.51], [1.81, 0.51, 41.5], [8.64, 1.27, 41.12], [5.6, 8.28, 40.98], [1.58, 4.81, 41.27], [1.7, 8.57, 41.12], [5.42, 4.22, 41.1], [9.48, 4.68, 40.73], [7.77, 8.17, 40.63], [9.86, 6.84, 40.65], [7.36, 6.02, 40.48], [7.28, 1.86, 40.19], [9.87, 0.58, 40.06], [6.09, 5.09, 39.73], [1.02, 7.69, 39.74], [4.77, 2.03, 39.35], [2.33, 0.38, 39.35], [2.31, 6.79, 38.98], [4.78, 5.97, 38.99], [2.73, 4.64, 38.86], [4.36, 8.13, 38.86], [3.55, 1.21, 38.41], [6.85, 4.23, 38.43], [0.24, 8.53, 38.42], [6.5, 8.17, 38.41], [0.59, 4.6, 38.41], [6.87, 2.07, 37.96], [0.23, 0.35, 37.96], [8.15, -0.05, 37.82], [9.01, 2.46, 37.82], [2.74, 2.46, 37.48], [4.35, -0.04, 37.48], [9.84, 3.81, 37.08], [7.32, 8.95, 37.08], [2.9, 5.07, 36.7], [4.2, 7.7, 36.7], [8.97, 5.09, 36.29], [8.19, 7.67, 36.29], [0.23, 7.23, 36.19], [6.86, 5.53, 36.18], [3.55, 6.38, 35.75], [0.63, 3.12, 35.71], [6.46, 9.64, 35.71], [6.72, 3.39, 35.77], [0.37, 9.37, 35.77], [4.34, 9.8, 35.32], [2.75, 2.96, 35.32], [4.82, 1.57, 35.21], [2.28, 0.85, 35.21], [2.26, 7.05, 34.78], [4.83, 5.71, 34.78], [1.04, 10.26, 34.42], [6.05, 2.51, 34.41], [9.8, 7.21, 34.03], [7.36, 5.56, 34.02], [7.34, 1.62, 33.65], [9.81, 0.8, 33.66], [7.76, 9.81, 33.53], [9.39, 2.96, 33.53], [8.58, 6.38, 33.08], [1.82, 9.4, 33.1], [5.27, 3.36, 33.09], [1.47, 2.99, 33.09], [5.62, 9.77, 33.09], [1.83, 7.24, 32.63], [5.26, 5.52, 32.63], [3.12, 5.13, 32.49], [3.98, 7.64, 32.5], [7.72, 7.52, 32.12], [9.57, 5.17, 32.28], [4.89, 8.94, 31.73], [2.26, 3.81, 31.77], [7.73, -0.06, 31.41], [9.26, 2.55, 31.36], [3.93, 10.07, 30.83], [3.18, 2.52, 31.06], [5.32, 2.25, 30.11], [2.04, 0.62, 30.93], [8.59, 1.12, 30.49], [5.62, 8.09, 30.38], [1.42, 4.56, 30.41], [2.03, 7.94, 28.98], [6.01, 4.3, 29.72], [9.41, 4.54, 30.12], [7.69, 7.88, 29.7], [9.69, 6.61, 28.75], [6.54, 6.67, 28.23], [7.53, 1.95, 29.35], [10.01, 0.31, 29.85], [5.55, 5.24, 28.31], [0.8, 7.47, 27.79], [3.95, 2.86, 28.45], [2.38, 0.61, 28.73], [1.55, 6.3, 26.67], [3.9, 5.84, 28.56], [2.31, 4.34, 27.9], [4.04, 8.09, 28.33], [3.64, 1.31, 27.5], [5.76, 4.41, 26.74], [0.7, 8.96, 26.79], [5.91, 9.1, 26.57], [8.01, 3.35, 27.49], [0.39, 0.76, 27.71], [7.74, 9.72, 28.59], [-0.06, 3.15, 28.45], [2.04, 1.93, 26.63], [5.12, 0.6, 28.38], [6.6, 0.04, 27.5], [6.93, 1.53, 26.6]], "largest_force_eV_per_A": 0.079}, "notes_on_the_results": {"warnings": ["Bi₄Ge₃O₁₂'s bare levels, and so the dipole, are those of its partly filled plane, and may be far from a real surface's. So may the line-up, where the crystals hardly bond.", "The joined cell has rearranged, moving an atom of O in Bi₄Ge₃O₁₂ by 2.8 Å, and another search could end elsewhere.", "Alone, the slab of Bi₄Ge₃O₁₂ has rearranged, moving an atom of O by 2.2 Å. Its bare levels are that slab's, and the work is measured against it.", "The comparison with measurements had no search of the whole zone, and took every spin–orbit shift from r²SCAN, so it doesn't test how the edges of Bi₄Ge₃O₁₂ are found here."]}, "run_times": ["structure search with the learned potential PET-MAD and D3 (325 atoms): 1,165 s on 16 vCPUs (Intel Xeon).", "r²SCAN+rVV10 potentials and edges of a bulk crystal in our DFT code, 2 runs (12 to 38 atoms): 6 to 28 s each on 16 vCPUs (AMD EPYC).", "HSE06 band edges of a bulk crystal in our DFT code (12 atoms): 8 s on 16 vCPUs (AMD EPYC).", "HSE06 band edges of a bulk crystal in our DFT code (38 atoms): 45 s on 60 vCPUs (AMD EPYC).", "r²SCAN+rVV10 relaxation of a slab in our DFT code, 3 runs (133 to 325 atoms): 152 to 1,673 s each on 16 vCPUs (AMD EPYC).", "r²SCAN+rVV10 single point of a slab in our DFT code, 3 runs (133 to 325 atoms): 77 to 327 s each on 16 vCPUs (AMD EPYC, Intel Xeon).", "HSE06 band edges of TaON, at listed points and over the zone, in our DFT code (12 atoms): 16 s on 16 vCPUs (Intel Xeon).", "HSE06 band edges of Bi₄Ge₃O₁₂, at listed points and over the zone, in our DFT code (38 atoms): 43 s on 16 vCPUs (AMD EPYC).", "HSE06 band edges of Bi₄Ge₃O₁₂ over the zone, without and with spin–orbit coupling, each started from r²SCAN, in our DFT code (38 atoms): 4,048 s on 16 vCPUs (Intel Xeon)."]}